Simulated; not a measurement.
{"series": "Fe clusters on Ru(0001)", "what_changes": "the number of atoms", "about": "These values are gathered from the members' own records, and the series may have further members that aren't given here. A pair of members is compared in the methods that have both. The methods disagree on it if two put it in opposite orders, each by more than any stated margin, and it's otherwise too close to tell if one is within that margin. Signs are counted likewise. A percentage is null where the mean size is within the margin. Agreement between methods doesn't show that they're right.", "quantities": [{"quantity": "binding of the last atom, against a lone adatom, in eV", "methods_and_checks": ["Slab DFT in our DFT code, on the lowest flat and heaped clusters that a search with learned potentials and DFT found. Each semilocal method relaxed those, and any hybrid's or VASP's values are single points. A positive binding is a gain. One that breaks or much stretches a bond of the slab counts as reacted, and is used only where no other was found, or where most clusters react. A cluster is heaped if an atom sits on top of others, or stands over 1.2 Å above one and clearly further from the slab, so an upright one counts. Any other is called flat, and can be tilted, puckered or even three-dimensional. Either may be a saddle. This method missed our own marks against measurements. In r²SCAN+rVV10, dimers' binding on metals had a median error of 47% (0.09 eV; always guessing the measured median gives 34%), too strong in 6 of 14, with the right sign in 10 of 11 changes over 0.1 eV. Lone atoms' binding, nearly all on metals, had a median error of 26% (0.53 eV; always guessing the measured median gives 15%), too strong in 21 of 26, with the right sign in 48 of 62 changes over 0.1 eV. Whether the flat cluster of six is the lower gave the observed wetting in 50 of 59 pairs, and wrongly said 'wets' in 9 and 'does not wet' in 0, while guessing that metals alone are wetted gets 50. No nitride, silica or passivated face was among these. The search can miss a form's lowest cluster, and the slab, its mesh or a sheet's cell can be too small. A search of twice the effort from another seed, on 25 random pairs whose surface mostly stays intact, ended over 0.1 eV lower for 8 of 129 structures and as much higher for 1 (by at most 1.2 eV, or 11% of that one's binding against free atoms). It found 6 forms that the first hadn't, and missed 3. With a denser mesh (and a metal one layer thicker) or a wider sheet, the binding per atom of 12 clusters of four against free atoms moved by at most 0.09 eV (2%). Heaped less flat moved by at most 0.11 eV (10% of its mean size), but for one case whose new search missed the lowest heap, by 2.0 eV."], "members": [{"member": "2 atoms", "r²SCAN+rVV10": 0.06, "RPBE": 0.07}, {"member": "3 atoms", "r²SCAN+rVV10": 0.27, "RPBE": 0.23}, {"member": "4 atoms", "note": "Its own record lists doubts.", "r²SCAN+rVV10": 0.23, "RPBE": 0.22}, {"member": "5 atoms", "note": "Its own record lists doubts.", "r²SCAN+rVV10": 0.28, "RPBE": 0.33}, {"member": "6 atoms", "note": "Its own record lists doubts.", "r²SCAN+rVV10": 0.3, "RPBE": 0.37}], "agreement": {"margin": 0.05, "RPBE against r²SCAN+rVV10": {"on_each_member's_sign": {"agree": 5, "disagree": 0}, "on_each_pair's_order": {"agree": 5, "disagree": 0, "too_close_to_tell": 5}, "mean_difference": 0.016, "mean_absolute_difference_as_percent_of_the_mean_size": 15.8, "mean_absolute_difference_in_changes_between_members_as_percent_of_their_mean_size": 52.8}}}, {"quantity": "energy per atom over the bulk metal, in eV", "methods_and_checks": ["Slab DFT in our DFT code, on the lowest flat and heaped clusters that a search with learned potentials and DFT found. Each semilocal method relaxed those, and any hybrid's or VASP's values are single points. A positive binding is a gain. One that breaks or much stretches a bond of the slab counts as reacted, and is used only where no other was found, or where most clusters react. A cluster is heaped if an atom sits on top of others, or stands over 1.2 Å above one and clearly further from the slab, so an upright one counts. Any other is called flat, and can be tilted, puckered or even three-dimensional. Either may be a saddle. This method missed our own marks against measurements. In r²SCAN+rVV10, dimers' binding on metals had a median error of 47% (0.09 eV; always guessing the measured median gives 34%), too strong in 6 of 14, with the right sign in 10 of 11 changes over 0.1 eV. Lone atoms' binding, nearly all on metals, had a median error of 26% (0.53 eV; always guessing the measured median gives 15%), too strong in 21 of 26, with the right sign in 48 of 62 changes over 0.1 eV. Whether the flat cluster of six is the lower gave the observed wetting in 50 of 59 pairs, and wrongly said 'wets' in 9 and 'does not wet' in 0, while guessing that metals alone are wetted gets 50. No nitride, silica or passivated face was among these. The search can miss a form's lowest cluster, and the slab, its mesh or a sheet's cell can be too small. A search of twice the effort from another seed, on 25 random pairs whose surface mostly stays intact, ended over 0.1 eV lower for 8 of 129 structures and as much higher for 1 (by at most 1.2 eV, or 11% of that one's binding against free atoms). It found 6 forms that the first hadn't, and missed 3. With a denser mesh (and a metal one layer thicker) or a wider sheet, the binding per atom of 12 clusters of four against free atoms moved by at most 0.09 eV (2%). Heaped less flat moved by at most 0.11 eV (10% of its mean size), but for one case whose new search missed the lowest heap, by 2.0 eV."], "members": [{"member": "2 atoms", "r²SCAN+rVV10": 0.49, "RPBE": 0.5}, {"member": "3 atoms", "r²SCAN+rVV10": 0.41, "RPBE": 0.43}, {"member": "4 atoms", "note": "Its own record lists doubts.", "r²SCAN+rVV10": 0.38, "RPBE": 0.4}, {"member": "5 atoms", "note": "Its own record lists doubts.", "r²SCAN+rVV10": 0.35, "RPBE": 0.36}, {"member": "6 atoms", "note": "Its own record lists doubts.", "r²SCAN+rVV10": 0.33, "RPBE": 0.33}], "agreement": {"margin": 0.04, "RPBE against r²SCAN+rVV10": {"on_each_member's_sign": {"agree": 5, "disagree": 0}, "on_each_pair's_order": {"agree": 7, "disagree": 0, "too_close_to_tell": 3}, "mean_difference": 0.012, "mean_absolute_difference_as_percent_of_the_mean_size": 3.1, "mean_absolute_difference_in_changes_between_members_as_percent_of_their_mean_size": 13.2}}}, {"quantity": "heaped less flat, for the whole cluster (positive if flat is lower), in eV", "methods_and_checks": ["Slab DFT in our DFT code, on the lowest flat and heaped clusters that a search with learned potentials and DFT found. Each semilocal method relaxed those, and any hybrid's or VASP's values are single points. A positive binding is a gain. One that breaks or much stretches a bond of the slab counts as reacted, and is used only where no other was found, or where most clusters react. A cluster is heaped if an atom sits on top of others, or stands over 1.2 Å above one and clearly further from the slab, so an upright one counts. Any other is called flat, and can be tilted, puckered or even three-dimensional. Either may be a saddle. This method missed our own marks against measurements. In r²SCAN+rVV10, dimers' binding on metals had a median error of 47% (0.09 eV; always guessing the measured median gives 34%), too strong in 6 of 14, with the right sign in 10 of 11 changes over 0.1 eV. Lone atoms' binding, nearly all on metals, had a median error of 26% (0.53 eV; always guessing the measured median gives 15%), too strong in 21 of 26, with the right sign in 48 of 62 changes over 0.1 eV. Whether the flat cluster of six is the lower gave the observed wetting in 50 of 59 pairs, and wrongly said 'wets' in 9 and 'does not wet' in 0, while guessing that metals alone are wetted gets 50. No nitride, silica or passivated face was among these. The search can miss a form's lowest cluster, and the slab, its mesh or a sheet's cell can be too small. A search of twice the effort from another seed, on 25 random pairs whose surface mostly stays intact, ended over 0.1 eV lower for 8 of 129 structures and as much higher for 1 (by at most 1.2 eV, or 11% of that one's binding against free atoms). It found 6 forms that the first hadn't, and missed 3. With a denser mesh (and a metal one layer thicker) or a wider sheet, the binding per atom of 12 clusters of four against free atoms moved by at most 0.09 eV (2%). Heaped less flat moved by at most 0.11 eV (10% of its mean size), but for one case whose new search missed the lowest heap, by 2.0 eV."], "members": [{"member": "4 atoms", "note": "Its own record lists doubts.", "r²SCAN+rVV10": 1.54, "RPBE": 1.08}, {"member": "5 atoms", "note": "Its own record lists doubts.", "r²SCAN+rVV10": 1.21, "RPBE": 1.02}, {"member": "6 atoms", "note": "Its own record lists doubts.", "r²SCAN+rVV10": 0.81, "RPBE": 0.87}], "agreement": {"margin": 0.05, "RPBE against r²SCAN+rVV10": {"on_each_member's_sign": {"agree": 3, "disagree": 0}, "on_each_pair's_order": {"agree": 3, "disagree": 0}, "mean_difference": -0.197, "mean_absolute_difference_as_percent_of_the_mean_size": 19.9, "mean_absolute_difference_in_changes_between_members_as_percent_of_their_mean_size": 71.2}}}]}